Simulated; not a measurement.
{"material": "P6₃/mmc Er(0001) on R-3c PrAlO₃(0001)", "family": "metals on semiconductors and insulators", "design": {"substrate": "PrAlO3", "film": "Er", "fit": 1}, "method": "One abrupt interface between two stoichiometric slabs in vacuum, at 0 K, with the film strained to the substrate. Indices are on the axes of each space group's standard setting. Each crystal was relaxed beforehand in r²SCAN+rVV10 in VASP. The learned potential PET-MAD ranked its faces and endings, and with D3 chose the arrangement, and but for magnetic metals and some other magnets set the film's thinning and inner displacements and each slab's far face, which DFT holds as they are. r²SCAN+rVV10 in our DFT code (PAW, 480 eV, dipole correction) relaxed up to 6 Å on each side of the interface, and the same atoms of each slab alone, for up to three pairs of endings. The values are those of the pair with the highest work of separation less the cost of its two cuts, which is the potential's less what the bare slabs gain in DFT. Band edges are those of the unstrained bulk crystals in HSE06, plus any spin–orbit shift from r²SCAN in VASP, lined up by the atoms' potentials in each slab's middle, and followed to the interface along any field there.", "check_against_measurements": {"summary": "The barriers were compared with published measurements on 249 pairs, whatever face was measured and with a pair's two barriers related by its measured gap, and were 0.45 eV off for electrons and 0.53 for holes (root mean square), with the largest misses on wide gaps. Their differences between two substrates under one metal beat predicting none, though for electrons only narrowly without the gaps of over 5 eV, but those between two metals on one substrate didn't: they were 0.44 eV off against 0.38, though 70% of those measured at 0.2 eV or more had the right sign. The works were compared with those of 62 pairs, mostly from liquid drops on ceramics or glass and then raised by 28% (the median by which the solid metals' calculated surface energies exceed their liquids' measured surface tensions), and were 0.76 J/m² too high on average, most of all on nitrides, SiC and diamond, and their differences were worse than predicting none (1.04 against 0.54 J/m²). The dipole is unchecked. Where two metals' barriers were calculated to differ by 0.65 eV or more, the measured difference was typically a third of that, so a ranking of metals is the calculation's, and may not hold in real contacts. The 25 electron barriers that were calculated at 0.6 eV or less, with 1.5 eV or more for holes, were 0.5 eV too low on average. About a fifth of the library was added after this comparison: most of its magnets, ordered alloys and semimetals, every crystal of over 24 atoms, and those with Pr, Nd or a noble gas. Eleven electron barriers with those metals, seven of them Cr's, were then 0.77 eV off, or 0.43 without Cr on BN, which was 2.2 eV too low. Three more were stopped unfinished.", "properties": {"electron barrier": {"bar": "missed, with an error in a change of substrate of 0.63 eV, against a bar of 0.40 and 1.31 for predicting no change", "least_change_taken_as_resolved": "0.65 eV"}, "hole barrier": {"bar": "missed, with an error in a change of substrate of 0.80 eV, against a bar of 0.40 and 1.71 for predicting no change", "least_change_taken_as_resolved": "0.8 eV"}}, "failed": {"a barrier's change between two metals on one substrate": "an error of 0.44 eV, against a bar of 0.40 and 0.38 for predicting no change", "work of separation": "an error in a change of 1.04 J/m², against a bar of 0.45 and 0.54 for predicting no change"}}, "known_limit": "Against measurements of liquid metals on crystals with a gap, this method's works of separation did worse than predicting no change. They are those of ideal, clean faces, and can be many times the measured ones, above all on diamond, SiC and nitrides. Where our DFT code holds a lanthanide's 4f shell in the core, it uses pslibrary's PAW files with an added f projector. That projector was set by agreement with VASP, so a repeat in VASP isn't wholly independent.", "warnings": ["The 4f electrons of Pr and Er are held in the core, as for a trivalent atom, by pslibrary's PAW files with an added f projector that was set by agreement with VASP.", "In real PrAlO₃, 4f levels can lie inside this gap, which may then be narrower by over 1 eV, with a higher valence edge, and neither code has them.", "Nothing tests how far the two crystals would react in time, or whether this interface could be grown. Other faces, endings or oxygen contents can give very different values."], "caution": "Some of these results are doubtful; see the notes after them.", "substrate": {"formula": "PrAlO3", "space_group": "R-3c", "lattice_lengths_A": [5.335, 5.335, 12.949], "face": "(0001)", "cells_in_the_ending": 2, "outer_planes_before_relaxing": "PrO₃, Al₂ at 1.1 Å, Pr₂O₆ at 2.2 Å", "on_the_relaxed_bare_face": "each element's outermost atom lies at a depth of 0.0 Å for O, 0.3 Å for Pr and 1.4 Å for Al", "hse06_gap_eV": 5.44, "r2scan_rvv10_gap_without_spin_orbit_coupling_eV": 4.48, "spin_orbit_coupling_included": true, "bare_ionisation_energy_eV": 7.48, "bare_electron_affinity_eV": 2.04}, "film": {"formula": "Er", "space_group": "P6_3/mmc", "lattice_lengths_A": [3.568, 3.568, 5.516], "face": "(0001)", "cells_in_the_ending": 1, "outer_planes_before_relaxing": "Er, Er at 2.8 Å", "note": "The lattice lengths are the unstrained crystal's, and the bare levels the strained film's.", "bare_work_function_eV": 3.4}, "fit": "9 cells of Er(0001) on 4 of PrAlO₃(0001), with [2-1-10] along [11-20], in 98.6 Å² and 225 atoms; the film is strained by −0.3% and −0.3% in the plane and +0.3% along its normal", "values": {"electron_barrier_eV": 1.15, "hole_barrier_eV": 4.3, "work_of_separation_J_per_m2": 1.9, "shortest_distance_across_A": 2.09, "interface_dipole_eV": 0.21}, "standard_errors": {}, "definitions": {"electron_barrier_eV": "The substrate's conduction edge less the Fermi level.", "hole_barrier_eV": "The Fermi level less the substrate's valence edge.", "work_of_separation_J_per_m2": "The energy to part the interface into two relaxed slabs, with the film still strained.", "shortest_distance_across_A": "The shortest distance between an atom of the substrate and one of the film.", "interface_dipole_eV": "How far joining raises the film's levels against the substrate's, from where a common vacuum level puts them."}, "search": ["the learned potential PET-MAD, with D3's dispersion, relaxed 32 placings, and has a work of separation of 1.60 J/m² for this one", "PrAlO₃(0001) is made neutral by a partly filled outer plane, and ends, before relaxing and in 2 cells of its face, in PrO₃, Al₂ at 1.1 Å, Pr₂O₆ at 2.2 Å", "Er ends, before relaxing and in one cell of its face, in Er, Er at 2.8 Å", "the potential has no spin, and was given La in place of Pr and Y in place of Er"], "other_endings": [], "bonding": "shortest distance across 2.09 Å (Er–O, the film's atom first); contacts within 1.17 times their covalent radii and 0.7 Å of both atoms' shortest: Er–O 8.1 per nm² at 2.09–2.48 Å, Er–Pr 1.0 per nm² at 3.15 Å, Er–Al 1.0 per nm² at 3.49 Å", "structure": {"cell_A": [[-10.669, 0.0, 0.0], [5.335, -9.24, 0.0], [0.0, 0.0, 48.0]], "symbols": "Pr O O O Al Al Pr O O O Pr O O O Al Al Pr O O O Pr O O O Al Al Pr O O O Pr O O O Al Al Pr O O O Pr O O O Al Al Pr O O O Pr O O O Al Al Pr O O O Pr O O O Al Al Pr O O O Pr O O O Al Al Pr O O O Pr O O O Al Al O O Pr O Pr O O O Al Al Pr O O O Pr O O O Al Al Pr O O O Pr O O O Al Al Pr O O O Pr O O O Al Al Pr O O O Pr O O O Al Al Pr O O O Pr O O O Al Al Pr O O O Pr O O O Al Al Pr O O O Pr O O O Al Al Pr O O O Pr O O O Al Al O O Pr O Er Er Er Er Er Er Er Er Er Er Er Er Er Er Er Er Er Er Er Er Er Er Er Er Er Er Er Er Er Er Er Er Er Er Er Er Er Er Er Er Er Er Er Er Er", "substrate_atoms": 180, "positions_from_the_learned_potential_A": [[-2.64, -7.55, 7.5], [-6.61, -4.89, 7.8], [-3.9, -5.56, 7.67], [-3.26, -2.03, 7.24], [-2.7, -1.59, 8.78], [-5.36, -5.91, 8.68], [-10.63, -0.01, 9.66], [-1.47, -6.79, 9.71], [-4.1, -7.15, 9.65], [-5.08, -4.63, 9.91], [-2.7, -4.63, 9.75], [-9.31, -2.2, 9.67], [-1.44, -2.46, 9.64], [0.16, -4.65, 9.58], [-2.69, -7.68, 10.83], [0.02, -3.09, 10.64], [-2.62, -1.51, 11.92], [-6.6, -3.97, 11.91], [-3.9, -3.6, 11.93], [-2.89, -6.1, 11.84], [-5.38, -6.2, 11.88], [-1.25, -4.0, 11.82], [1.38, -3.74, 11.86], [-0.14, -1.54, 11.83], [-5.33, -9.24, 12.95], [-2.68, -4.6, 12.95], [-2.67, -7.7, 14.05], [1.22, -5.2, 14.05], [-1.44, -5.58, 14.05], [-2.45, -3.08, 14.05], [-0.0, -3.08, 14.05], [-4.11, -5.2, 14.05], [-6.78, -5.58, 14.05], [-5.11, -7.7, 14.05], [-2.67, -1.54, 15.13], [-5.33, -6.16, 15.13], [0.0, -0.0, 16.21], [-3.89, -2.5, 16.21], [-1.22, -2.12, 16.21], [-0.22, -4.62, 16.21], [-2.67, -4.62, 16.21], [1.44, -2.5, 16.21], [-3.89, -6.74, 16.21], [-5.56, -4.62, 16.21], [-5.33, -3.08, 17.29], [-0.0, -3.08, 17.29], [-2.67, -1.54, 18.37], [-4.11, -8.28, 18.37], [1.22, -4.04, 18.37], [0.22, -1.54, 18.37], [-5.33, -6.16, 18.37], [-1.44, -3.66, 18.37], [-4.11, -4.04, 18.37], [-2.45, -6.16, 18.37], [0.0, -0.0, 19.45], [-2.67, -4.62, 19.45], [-5.33, -3.08, 20.52], [-1.22, -0.96, 20.52], [-6.56, -5.2, 20.52], [-5.56, -7.7, 20.52], [-0.0, -3.08, 20.52], [-3.89, -5.58, 20.52], [-1.22, -5.2, 20.52], [-2.89, -3.08, 20.52], [-2.66, -1.54, 21.6], [-5.34, -6.16, 21.61], [-5.29, -9.23, 22.67], [-1.41, -6.79, 22.75], [-4.07, -7.02, 22.72], [-5.2, -4.62, 22.74], [-2.7, -4.62, 22.58], [-9.36, -2.22, 22.73], [-1.41, -2.48, 22.67], [0.2, -4.64, 22.7], [-5.34, -3.04, 23.87], [0.01, -3.1, 23.73], [-2.73, -1.5, 24.82], [-6.69, -3.87, 24.83], [-3.96, -3.74, 24.91], [-2.83, -6.18, 25.0], [-5.35, -6.14, 24.82], [-1.24, -4.01, 24.83], [1.38, -3.77, 25.04], [-0.19, -1.59, 24.78], [-7.85, -4.59, 25.97], [-2.68, -4.6, 25.7], [-8.36, -3.79, 27.61], [-2.26, -4.07, 27.27], [-0.05, -3.08, 26.84], [-6.58, -5.62, 26.86], [-5.31, -2.93, 7.5], [-9.28, -0.27, 7.8], [-6.57, -0.94, 7.67], [-0.59, -6.65, 7.24], [-0.03, -6.21, 8.78], [-8.03, -1.29, 8.68], [-7.96, -4.63, 9.66], [-4.14, -2.17, 9.71], [-6.77, -2.53, 9.65], [-7.74, -0.01, 9.91], [-5.37, -0.01, 9.75], [-6.64, -6.82, 9.67], [1.23, -7.08, 9.64], [-2.51, -0.03, 9.58], [-5.36, -3.06, 10.83], [2.69, -7.71, 10.64], [0.04, -6.13, 11.92], [-3.94, -8.59, 11.91], [-1.24, -8.22, 11.93], [-5.56, -1.48, 11.84], [-8.05, -1.58, 11.88], [1.41, -8.62, 11.82], [4.05, -8.36, 11.86], [2.53, -6.16, 11.83], [-8.0, -4.62, 12.95], [-0.01, -9.22, 12.95], [-5.33, -3.08, 14.05], [-1.44, -0.58, 14.05], [-4.11, -0.96, 14.05], [0.22, -7.7, 14.05], [2.67, -7.7, 14.05], [-6.78, -0.58, 14.05], [-9.45, -0.96, 14.05], [-7.78, -3.08, 14.05], [-0.0, -6.16, 15.13], [-8.0, -1.54, 15.13], [2.67, -4.62, 16.21], [-1.22, -7.12, 16.21], [1.44, -6.74, 16.21], [-2.89, -0.0, 16.21], [-5.33, -0.0, 16.21], [4.11, -7.12, 16.21], [-6.56, -2.12, 16.21], [-8.22, -0.0, 16.21], [-2.67, -7.7, 17.29], [2.67, -7.7, 17.29], [-0.0, -6.16, 18.37], [-6.78, -3.66, 18.37], [3.89, -8.66, 18.37], [2.89, -6.16, 18.37], [-8.0, -1.54, 18.37], [1.22, -8.28, 18.37], [-1.44, -8.66, 18.37], [-5.11, -1.54, 18.37], [2.67, -4.62, 19.45], [-5.33, -0.0, 19.45], [-2.67, -7.7, 20.52], [1.44, -5.58, 20.52], [-9.23, -0.58, 20.52], [-8.22, -3.08, 20.52], [2.67, -7.7, 20.52], [-6.56, -0.96, 20.52], [-3.89, -0.58, 20.52], [-0.22, -7.7, 20.52], [0.01, -6.17, 21.6], [-7.99, -1.54, 21.59], [-7.97, -4.58, 22.68], [-4.04, -2.19, 22.73], [-6.71, -2.4, 22.69], [-7.89, -0.0, 22.72], [-5.37, -0.03, 22.7], [-6.73, -6.81, 22.77], [1.26, -7.1, 22.74], [-2.48, -0.03, 22.78], [-2.7, -7.7, 23.89], [2.67, -7.7, 23.83], [-0.01, -6.27, 24.78], [-4.05, -8.59, 24.85], [-1.28, -8.43, 24.86], [-5.42, -1.45, 24.86], [-7.94, -1.47, 24.82], [1.45, -8.62, 24.97], [4.09, -8.31, 25.03], [2.46, -6.14, 24.95], [0.04, -0.15, 25.92], [-0.08, -9.18, 26.06], [-1.36, -0.85, 27.0], [0.23, -7.3, 26.87], [2.7, -7.72, 27.03], [-9.34, -1.07, 26.91], [-6.19, -4.48, 40.76], [2.7, -5.5, 37.97], [-6.18, -4.47, 35.08], [2.73, -5.41, 32.38], [-6.34, -4.67, 28.82], [0.93, -4.48, 40.76], [-0.85, -5.5, 37.97], [0.93, -4.47, 35.08], [-0.84, -5.56, 32.17], [1.16, -4.54, 29.57], [-2.63, -4.48, 40.76], [-4.41, -5.5, 37.97], [-2.63, -4.47, 35.08], [-4.46, -5.48, 32.12], [-2.57, -4.45, 29.34], [-7.97, -1.4, 40.76], [0.93, -2.42, 37.97], [-7.96, -1.39, 35.08], [0.92, -2.36, 32.07], [-8.03, -1.44, 28.65], [-0.85, -1.4, 40.76], [-2.63, -2.42, 37.97], [-0.85, -1.39, 35.08], [-2.64, -2.35, 32.1], [-0.94, -1.01, 29.23], [-4.41, -1.4, 40.76], [-6.19, -2.42, 37.97], [-4.41, -1.39, 35.08], [-6.25, -2.46, 31.93], [-4.51, -1.34, 29.21], [-4.41, -7.56, 40.76], [4.48, -8.58, 37.97], [-4.41, -7.55, 35.08], [4.59, -8.6, 32.39], [-4.43, -7.53, 29.48], [2.7, -7.56, 40.76], [0.93, -8.58, 37.97], [2.71, -7.55, 35.08], [0.84, -8.64, 32.3], [2.74, -7.55, 30.15], [-0.85, -7.56, 40.76], [-2.63, -8.58, 37.97], [-0.85, -7.55, 35.08], [-2.57, -8.61, 31.99], [-0.6, -7.59, 28.85]], "relaxed_positions_A": [[-2.64, -7.55, 7.5], [-6.61, -4.89, 7.8], [-3.9, -5.56, 7.67], [-3.26, -2.03, 7.24], [-2.7, -1.59, 8.78], [-5.36, -5.91, 8.68], [-10.63, -0.01, 9.66], [-1.47, -6.79, 9.71], [-4.1, -7.15, 9.65], [-5.08, -4.63, 9.91], [-2.7, -4.63, 9.75], [-9.31, -2.2, 9.67], [-1.44, -2.46, 9.64], [0.16, -4.65, 9.58], [-2.69, -7.68, 10.83], [0.02, -3.09, 10.64], [-2.62, -1.51, 11.92], [-6.6, -3.97, 11.91], [-3.9, -3.6, 11.93], [-2.89, -6.1, 11.84], [-5.38, -6.2, 11.88], [-1.25, -4.0, 11.82], [1.38, -3.74, 11.86], [-0.14, -1.54, 11.83], [-5.33, -9.24, 12.95], [-2.68, -4.6, 12.95], [-2.67, -7.7, 14.05], [1.22, -5.2, 14.05], [-1.44, -5.58, 14.05], [-2.45, -3.08, 14.05], [0.0, -3.08, 14.05], [-4.11, -5.2, 14.05], [-6.78, -5.58, 14.05], [-5.11, -7.7, 14.05], [-2.67, -1.54, 15.13], [-5.33, -6.16, 15.13], [0.0, 0.0, 16.21], [-3.89, -2.5, 16.21], [-1.22, -2.12, 16.21], [-0.22, -4.62, 16.21], [-2.67, -4.62, 16.21], [1.44, -2.5, 16.21], [-3.89, -6.74, 16.21], [-5.56, -4.62, 16.21], [-5.33, -3.08, 17.29], [0.0, -3.08, 17.29], [-2.67, -1.54, 18.37], [-4.11, -8.28, 18.37], [1.22, -4.04, 18.37], [0.22, -1.54, 18.37], [-5.33, -6.16, 18.37], [-1.44, -3.66, 18.37], [-4.11, -4.04, 18.37], [-2.45, -6.16, 18.37], [0.0, 0.0, 19.45], [-2.67, -4.62, 19.45], [-5.33, -3.08, 20.52], [-1.22, -0.96, 20.52], [-6.56, -5.2, 20.52], [-5.56, -7.7, 20.52], [0.0, -3.08, 20.52], [-3.89, -5.58, 20.52], [-1.22, -5.2, 20.52], [-2.89, -3.08, 20.52], [-2.65, -1.55, 21.63], [-5.34, -6.16, 21.61], [-5.32, -9.22, 22.66], [-1.43, -6.76, 22.68], [-4.09, -7.09, 22.66], [-5.15, -4.62, 22.69], [-2.69, -4.63, 22.67], [-9.4, -2.15, 22.72], [-1.42, -2.55, 22.64], [0.25, -4.63, 22.7], [-5.33, -3.05, 23.82], [-0.0, -3.09, 23.72], [-2.77, -1.63, 24.96], [-6.67, -3.93, 24.76], [-3.91, -3.76, 24.83], [-2.82, -6.1, 24.79], [-5.28, -6.05, 24.84], [-1.22, -4.05, 24.88], [1.42, -3.63, 24.98], [-0.29, -1.54, 24.75], [-7.89, -4.57, 25.89], [-2.72, -4.63, 25.9], [-8.26, -3.64, 27.52], [-2.44, -3.18, 27.05], [-0.02, -2.97, 26.77], [-6.67, -5.62, 26.78], [-5.31, -2.93, 7.5], [-9.28, -0.27, 7.8], [-6.57, -0.94, 7.67], [-0.59, -6.65, 7.24], [-0.03, -6.21, 8.78], [-8.03, -1.29, 8.68], [-7.96, -4.63, 9.66], [-4.14, -2.17, 9.71], [-6.77, -2.53, 9.65], [-7.74, -0.01, 9.91], [-5.37, -0.01, 9.75], [-6.64, -6.82, 9.67], [1.23, -7.08, 9.64], [-2.51, -0.03, 9.58], [-5.36, -3.06, 10.83], [2.69, -7.71, 10.64], [0.04, -6.13, 11.92], [-3.94, -8.59, 11.91], [-1.24, -8.22, 11.93], [-5.56, -1.48, 11.84], [-8.05, -1.58, 11.88], [1.41, -8.62, 11.82], [4.05, -8.36, 11.86], [2.53, -6.16, 11.83], [-8.0, -4.62, 12.95], [-0.01, -9.22, 12.95], [-5.33, -3.08, 14.05], [-1.44, -0.58, 14.05], [-4.11, -0.96, 14.05], [0.22, -7.7, 14.05], [2.67, -7.7, 14.05], [-6.78, -0.58, 14.05], [-9.45, -0.96, 14.05], [-7.78, -3.08, 14.05], [0.0, -6.16, 15.13], [-8.0, -1.54, 15.13], [2.67, -4.62, 16.21], [-1.22, -7.12, 16.21], [1.44, -6.74, 16.21], [-2.89, 0.0, 16.21], [-5.33, 0.0, 16.21], [4.11, -7.12, 16.21], [-6.56, -2.12, 16.21], [-8.22, 0.0, 16.21], [-2.67, -7.7, 17.29], [2.67, -7.7, 17.29], [0.0, -6.16, 18.37], [-6.78, -3.66, 18.37], [3.89, -8.66, 18.37], [2.89, -6.16, 18.37], [-8.0, -1.54, 18.37], [1.22, -8.28, 18.37], [-1.44, -8.66, 18.37], [-5.11, -1.54, 18.37], [2.67, -4.62, 19.45], [-5.33, 0.0, 19.45], [-2.67, -7.7, 20.52], [1.44, -5.58, 20.52], [-9.23, -0.58, 20.52], [-8.22, -3.08, 20.52], [2.67, -7.7, 20.52], [-6.56, -0.96, 20.52], [-3.89, -0.58, 20.52], [-0.22, -7.7, 20.52], [0.01, -6.17, 21.6], [-7.99, -1.54, 21.59], [-7.98, -4.59, 22.68], [-4.06, -2.15, 22.71], [-6.73, -2.45, 22.65], [-7.82, -0.0, 22.68], [-5.33, -0.04, 22.68], [-6.78, -6.73, 22.72], [1.23, -7.15, 22.71], [-2.41, -0.01, 22.73], [-2.69, -7.69, 23.81], [2.68, -7.7, 23.79], [-0.1, -6.22, 24.78], [-3.98, -8.62, 24.76], [-1.24, -8.4, 24.76], [-5.48, -1.47, 24.8], [-7.91, -1.44, 24.77], [1.53, -8.73, 24.92], [4.18, -8.15, 24.95], [2.32, -6.1, 24.89], [0.06, -0.1, 25.8], [-0.04, -9.16, 25.94], [-1.27, -0.57, 26.97], [0.26, -7.48, 26.75], [2.69, -7.67, 26.9], [-9.3, -0.96, 26.84], [-6.22, -4.34, 40.3], [2.67, -5.35, 37.52], [-6.22, -4.32, 34.62], [2.72, -5.2, 32.1], [-6.34, -4.59, 28.62], [0.89, -4.34, 40.3], [-0.89, -5.35, 37.52], [0.89, -4.32, 34.62], [-0.87, -5.4, 31.86], [1.12, -4.54, 29.33], [-2.67, -4.34, 40.3], [-4.44, -5.35, 37.52], [-2.66, -4.32, 34.62], [-4.45, -5.34, 31.78], [-2.6, -4.2, 28.92], [-8.0, -1.26, 40.3], [0.89, -2.27, 37.52], [-8.0, -1.24, 34.62], [0.88, -2.23, 31.7], [-8.05, -1.4, 28.54], [-0.89, -1.26, 40.3], [-2.67, -2.27, 37.52], [-0.89, -1.24, 34.62], [-2.68, -2.22, 31.86], [-1.08, -0.83, 29.1], [-4.44, -1.26, 40.3], [-6.22, -2.27, 37.52], [-4.44, -1.24, 34.62], [-6.26, -2.34, 31.64], [-4.51, -1.17, 29.08], [-4.44, -7.42, 40.3], [4.45, -8.43, 37.52], [-4.44, -7.4, 34.62], [4.61, -8.44, 32.09], [-4.29, -7.29, 29.1], [2.67, -7.42, 40.3], [0.89, -8.43, 37.52], [2.67, -7.4, 34.62], [0.78, -8.49, 32.01], [2.72, -7.36, 30.04], [-0.89, -7.42, 40.3], [-2.67, -8.43, 37.52], [-0.89, -7.4, 34.62], [-2.59, -8.47, 31.64], [-0.63, -7.35, 28.64]], "largest_force_eV_per_A": 0.067}, "notes_on_the_results": {"warnings": ["PrAlO₃'s bare levels, and so the dipole, are those of its partly filled plane, and may be far from a real surface's. So may the line-up, where the crystals hardly bond.", "The joined cell has rearranged, moving an atom of O in PrAlO₃ by 2.0 Å, and another search could end elsewhere."]}, "run_times": ["structure search with the learned potential PET-MAD and D3 (225 atoms): 1,138 s on 16 vCPUs (AMD EPYC).", "r²SCAN+rVV10 potentials and edges of a bulk crystal in our DFT code (10 atoms): 10 s on 16 vCPUs (AMD EPYC).", "HSE06 band edges of a bulk crystal in our DFT code (10 atoms): 59 s on 16 vCPUs (AMD EPYC).", "r²SCAN+rVV10 relaxation of a slab in our DFT code, 3 runs (45 to 225 atoms): 201 to 1,572 s each on 16 vCPUs (AMD EPYC, Intel Xeon).", "r²SCAN+rVV10 single point of a slab in our DFT code (225 atoms): 375 s on 60 vCPUs (Intel Xeon).", "r²SCAN+rVV10 single point of a slab in our DFT code, 2 runs (45 to 180 atoms): 107 to 344 s each on 16 vCPUs (AMD EPYC)."]}